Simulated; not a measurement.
{"material": "amorphous Ge₃₂S₆₈", "family": "chalcogenide glasses", "design": {"Ge": 32, "As": 0, "Sb": 0, "Si": 0, "Ga": 0, "chalcogens": {"S": 100}}, "nominal_atomic_percent": {"Ge": 32, "S": 68.0}, "method": "One small cell of this glass, which a learned potential quenched from the melt. r²SCAN-D3 in the DFT code relaxed the atoms without spin, in a cell whose volume the potential had set, and HSE06 was run on the result. A gap lies between a cell's highest filled and lowest empty levels at Γ. The gap without tail states leaves about four orbitals per hundred atoms out of each band. The formation energy is from the elements' crystals, with no correction. The quench is many orders of magnitude faster than any real melt's, and the glass has no hydrogen or pores, so a deposited film may be denser or lighter. This composition may crystallise or unmix when it is really melted. In tests r²SCAN-D3 lowered the potential's resting cells by 20 to 75 meV/atom, so the potential's structures are approximate.", "check_against_measurements": "None of these values has been checked against measurements.", "atoms_in_the_cell": {"Ge": 26, "S": 55}, "shows_crystalline_order": false, "formation_energy_ev_per_atom": -0.263, "r2scan_gap_ev": 0.588, "r2scan_gap_without_tail_states_ev": 2.184, "hse06_gap_ev": 1.255, "hse06_gap_without_tail_states_ev": 2.852, "relaxation": {"converged": true, "steps": 12, "energy_change_ev": -1.052, "largest_force_left_ev_per_angstrom": 0.033}, "structure_from_the_learned_potential": {"cubic_cell_side_angstrom": 13.646, "positions_angstrom": {"Ge": [[0.218, 5.465, 13.201], [7.615, 12.425, 13.449], [6.43, 10.299, 11.028], [12.75, 12.76, 12.865], [5.749, 3.391, 0.138], [11.568, 7.577, 0.014], [9.722, 12.503, 4.776], [2.59, 13.183, 4.834], [4.076, 10.134, 6.164], [6.192, 3.265, 10.875], [0.104, 13.585, 10.251], [0.52, 3.3, 10.755], [10.475, 12.522, 1.46], [3.387, 2.783, 5.818], [8.34, 11.119, 8.107], [11.315, 12.82, 7.781], [6.166, 2.72, 7.988], [13.643, 5.263, 8.631], [3.788, 4.397, 2.752], [1.961, 9.999, 3.623], [8.886, 1.148, 6.421], [1.514, 6.934, 1.771], [9.092, 6.758, 11.466], [4.024, 1.039, 1.986], [4.834, 12.235, 13.406], [10.638, 7.372, 8.919]], "S": [[5.311, 5.23, 1.323], [9.904, 5.959, 13.358], [4.14, 9.983, 3.829], [2.567, 2.745, 1.874], [8.283, 10.65, 12.27], [11.509, 11.753, 5.819], [1.392, 9.163, 1.622], [2.853, 12.06, 6.717], [9.994, 8.346, 6.989], [12.011, 0.259, 2.351], [2.332, 6.096, 13.505], [10.059, 8.624, 10.68], [10.392, 1.203, 8.052], [2.544, 6.109, 3.565], [7.649, 2.993, 6.348], [12.824, 7.328, 8.459], [6.245, 11.677, 1.401], [9.515, 5.548, 9.605], [12.838, 6.834, 11.833], [2.423, 8.472, 6.604], [0.692, 4.727, 6.542], [1.72, 1.483, 10.313], [7.583, 3.787, 12.536], [3.049, 13.311, 0.482], [11.463, 11.145, 0.022], [2.726, 4.727, 6.771], [9.367, 11.289, 2.963], [4.432, 10.465, 12.099], [12.389, 3.587, 9.429], [13.604, 3.288, 12.904], [6.368, 8.186, 10.235], [9.892, 1.032, 4.446], [7.924, 12.627, 6.281], [6.116, 1.697, 1.534], [1.682, 5.087, 10.108], [6.502, 11.656, 9.243], [4.556, 13.597, 3.874], [1.147, 12.073, 3.547], [4.35, 2.904, 12.101], [6.158, 13.554, 12.199], [4.364, 1.542, 7.394], [13.038, 6.03, 1.601], [13.534, 0.278, 0.974], [4.978, 3.526, 4.428], [9.156, 0.266, 0.331], [11.853, 0.483, 11.323], [0.943, 8.838, 5.276], [0.725, 11.91, 11.601], [5.771, 4.611, 9.14], [10.256, 11.453, 9.208], [13.512, 12.96, 8.138], [7.002, 1.554, 9.69], [8.094, 9.0, 7.37], [6.895, 7.108, 11.892], [1.635, 1.546, 5.183]]}}, "structure_relaxed_by_dft": {"cubic_cell_side_angstrom": 13.646, "positions_angstrom": {"Ge": [[0.422, 5.499, 13.062], [7.533, 12.484, 13.334], [6.379, 10.381, 10.987], [12.795, 12.709, 12.842], [5.695, 3.44, 0.244], [11.798, 7.66, 13.566], [9.556, 12.546, 4.657], [2.697, 13.003, 5.004], [4.302, 9.833, 6.358], [6.172, 3.351, 10.97], [0.039, 13.486, 10.196], [0.535, 3.202, 10.677], [10.461, 12.579, 1.403], [3.344, 2.664, 5.982], [8.16, 11.235, 8.075], [11.227, 12.823, 7.689], [6.231, 2.805, 8.111], [13.544, 5.112, 8.583], [3.764, 4.362, 2.882], [2.041, 9.859, 3.796], [8.803, 1.266, 6.313], [1.605, 6.939, 1.76], [9.19, 6.869, 11.6], [4.007, 0.994, 2.025], [4.748, 12.235, 13.36], [10.628, 7.419, 9.029]], "S": [[5.348, 5.204, 1.537], [9.997, 6.095, 13.463], [4.196, 9.797, 4.04], [2.575, 2.721, 1.916], [8.267, 10.764, 12.123], [11.329, 11.803, 5.702], [1.374, 9.14, 1.742], [3.287, 11.997, 6.828], [10.094, 8.521, 7.102], [11.921, 0.519, 2.05], [2.502, 6.165, 13.524], [10.323, 8.681, 10.849], [10.502, 1.302, 7.697], [2.505, 6.075, 3.599], [7.709, 3.15, 6.438], [12.689, 7.145, 8.228], [6.22, 11.683, 1.303], [9.411, 5.69, 9.673], [13.039, 6.846, 11.725], [2.511, 8.379, 6.765], [0.534, 4.633, 6.47], [1.645, 1.364, 10.076], [7.54, 3.794, 12.665], [2.995, 13.318, 0.463], [11.425, 11.152, 0.026], [2.562, 4.688, 6.586], [9.361, 11.256, 2.891], [4.372, 10.496, 12.002], [12.275, 3.565, 9.577], [0.25, 3.289, 12.862], [6.477, 8.274, 10.239], [9.387, 1.054, 4.172], [7.801, 12.73, 6.228], [6.066, 1.675, 1.535], [1.705, 4.934, 9.906], [6.258, 11.655, 9.112], [4.556, 13.536, 3.863], [1.191, 11.958, 3.748], [4.301, 3.109, 12.165], [6.042, 13.574, 12.132], [4.555, 1.514, 7.489], [13.16, 5.987, 1.457], [13.64, 13.608, 1.058], [4.902, 3.479, 4.572], [9.088, 0.272, 0.305], [11.878, 0.475, 11.337], [0.997, 8.695, 5.391], [0.683, 11.802, 11.545], [5.738, 4.682, 9.208], [10.0, 11.735, 9.197], [13.384, 12.75, 8.109], [7.152, 1.711, 9.79], [8.162, 9.183, 7.157], [6.996, 7.276, 11.953], [1.663, 1.345, 5.407]]}}, "run_times": ["a learned potential's quench at 0.5 K/ps in LAMMPS, 4 melts to a run, 4 runs (400 atoms): 4,711 to 4,988 s each on 4 vCPUs (Intel Xeon).", "a learned potential's quench of 6 small cells in LAMMPS (81 atoms): 354 s on 4 vCPUs (AMD EPYC).", "r²SCAN-D3 relaxation, 6 runs (79 to 81 atoms): 91 to 271 s each on 16 vCPUs (AMD EPYC).", "r²SCAN-D3 single point, 6 runs (79 to 81 atoms): 7 to 11 s each on 16 vCPUs (AMD EPYC, Intel Xeon).", "HSE06 single point, 6 runs (79 to 81 atoms): 18 to 64 s each on 16 vCPUs (AMD EPYC, Intel Xeon)."]}